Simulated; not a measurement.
{"property": "nucleation of a metal on a surface: a small cluster, flat against heaped", "metal": "Bi", "atoms": 4, "substrate": "Mo(110)", "series": ["Bi clusters on Mo(110), by the number of atoms", "Clusters of 4 atoms on Mo(110), by the metal", "Clusters of 4 Bi atoms, by the substrate"], "slab": "The slab was cut from the bulk crystal, and its lowest 48 atoms are held. Its cell has 96 atoms.", "method": "Plane-wave PAW DFT, with a dipole correction, a 3×3 k-mesh and 0.15 eV of Gaussian smearing, from which the energies are extrapolated to none. r²SCAN+rVV10 (cutoff 450 eV) chose the structures. RPBE (420 eV) and PBEsol (420 eV) relaxed those again wherever they give a value, with no wider search. Each of these has its own lattice constant. In the DFT code each final energy had a search for lower electronic states with collinear spins, which doesn't try every magnetic order. There is no spin–orbit, zero-point or thermal term, and no vibrations were calculated. The free atom is in each method's lowest state, which needn't be the real atom's.", "search": "The learned potentials PET-MAD-S v1.6.0 and PET-OMat-S v1.0.0 (with D3) relaxed 216 random, grown and altered starts, and any that split or came within 4.3 Å of its periodic image was dropped. r²SCAN+rVV10 at 450 eV on a 2×2 k-mesh shifted off Γ began to relax 11 of their low structures, and went on with 6, of which 3 had the full settings. A potential also chose some of the relaxations' steps, but every structure here ends on DFT's own forces (at most 0.06 eV/Å, or 0.08 in the other relaxed methods).", "definitions": "A cluster is heaped if an atom sits on top of others, or stands over 1.2 Å above one and clearly further from the slab, so an upright one counts. Any other is called flat, and can be tilted, puckered or even three-dimensional. Either may be a saddle. One under which a bond of the slab has parted counts apart, as reacted. Reactions, alloying and defects weren't searched for. But for their difference, the energies are of the lower of flat and heaped, and a positive binding is a gain.", "known_errors": "This method missed our own marks against measurements. In r²SCAN+rVV10, dimers' binding on metals had a median error of 47% (0.09 eV; always guessing the measured median gives 34%), too strong in 6 of 14, with the right sign in 10 of 11 changes over 0.1 eV. Lone atoms' binding, nearly all on metals, had a median error of 26% (0.53 eV; always guessing the measured median gives 15%), too strong in 21 of 26, with the right sign in 48 of 62 changes over 0.1 eV. Whether the flat cluster of six is the lower gave the observed wetting in 50 of 59 pairs, and wrongly said 'wets' in 9 and 'does not wet' in 0, while guessing that metals alone are wetted gets 50. No nitride, silica or passivated face was among these. A search of twice the effort from another seed, on 25 random pairs of this sort, ended over 0.1 eV lower for 8 of 129 structures and as much higher for 1 (by at most 1.2 eV, or 11% of that one's binding against free atoms). It found 6 forms that the first hadn't, and missed 3. With a denser mesh (and a metal one layer thicker) or a wider sheet, the binding per atom of 12 clusters of four against free atoms moved by at most 0.09 eV (2%). Heaped less flat moved by at most 0.11 eV (10% of its mean size), but for one case whose new search missed the lowest heap, by 2.0 eV.", "energies_eV": {"binding per atom, against lone adatoms": {"r²SCAN+rVV10": -0.14, "RPBE": -0.14, "PBEsol": -0.11}, "binding of the last atom, against a lone adatom": {"r²SCAN+rVV10": -0.19, "RPBE": -0.21, "PBEsol": -0.19}, "binding per atom, against free atoms": {"r²SCAN+rVV10": 4.26, "RPBE": 3.6, "PBEsol": 4.53}, "binding against two clusters, of 2 and 2 atoms": {"r²SCAN+rVV10": -0.27, "RPBE": -0.3, "PBEsol": -0.26}}, "agreement_on_the_sign": {"binding per atom, against lone adatoms": "all 3 methods agree"}, "structures_in_r²SCAN+rVV10": {"surface_cell_ang": [[10.89, -7.7], [7.26, 10.27]], "flat": {"shape": "planar", "raised_atoms": 0, "distances_between_neighbours_ang": [3.24, 3.25, 3.37], "each_atom's_nearest_in_the_slab_ang": ["Mo 2.76, Mo 2.91, Mo 3.13", "Mo 2.79, Mo 2.92, Mo 3.07", "Mo 2.86, Mo 2.88, Mo 3.04", "Mo 2.75, Mo 3.05"], "heights_over_the_clean_slab's_highest_atom_but_H_ang": [2.32, 2.35, 2.39, 2.43], "largest_move_of_a_slab_atom_but_H_ang": 0.13, "bader_charge_e": -0.73, "atoms'_Hirshfeld_moments_muB": [0.0, 0.0, 0.0, 0.0], "moment_of_the_cell_muB": 0.0, "work_function_eV": 4.44, "binding_within_the_cluster_lifted_off_and_frozen_eV": 3.88, "binding_of_that_frozen_cluster_to_the_slab_eV": 13.15, "distance_to_its_periodic_image_ang": 7.6, "atoms_from_its_middle_ang": ["Bi -3.03 -1.49 -0.05", "Bi 2.58 -1.56 -0.02", "Bi -1.39 1.45 0.02", "Bi 1.84 1.60 0.05"], "nearest_slab_atoms_ang": ["Mo 2.54 2.62 -2.41", "Mo -3.91 -2.62 -2.41", "Mo 1.51 -2.60 -2.37", "Mo -2.03 -0.01 -2.35", "Mo -0.19 2.62 -2.33", "Mo 3.44 0.03 -2.31", "Mo -2.96 2.61 -2.32", "Mo 0.66 -0.02 -2.25", "Mo 4.34 -2.57 -2.32", "Mo -1.15 -2.59 -2.31", "Mo -4.78 -0.01 -2.30"]}, "heaped": {"shape": "planar", "raised_atoms": 2, "distances_between_neighbours_ang": [2.76, 3.06, 3.06, 3.49], "each_atom's_nearest_in_the_slab_ang": ["Mo 5.53", "Mo 2.74, Mo 2.90, Mo 2.99", "Mo 2.75, Mo 2.92, Mo 2.99", "Mo 5.14"], "heights_over_the_clean_slab's_highest_atom_but_H_ang": [5.33, 2.3, 2.31, 5.15], "largest_move_of_a_slab_atom_but_H_ang": 0.1, "bader_charge_e": -0.43, "atoms'_Hirshfeld_moments_muB": [0.3, 0.0, 0.0, -0.2], "moment_of_the_cell_muB": 0.0, "work_function_eV": 4.23, "binding_within_the_cluster_lifted_off_and_frozen_eV": 5.56, "binding_of_that_frozen_cluster_to_the_slab_eV": 5.84, "distance_to_its_periodic_image_ang": 10.7, "atoms_from_its_middle_ang": ["Bi 0.49 -1.26 1.56", "Bi 0.87 -1.52 -1.47", "Bi -0.26 1.78 -1.46", "Bi -1.10 1.00 1.38"], "nearest_slab_atoms_ang": ["Mo -0.20 -2.51 -3.79", "Mo 0.82 2.76 -3.79", "Mo 1.71 0.17 -3.68", "Mo -1.09 0.08 -3.68", "Mo -2.00 2.69 -3.71", "Mo 2.61 -2.45 -3.71"]}}, "lone_adatom": {"binding_against_the_free_atom_eV": {"r²SCAN+rVV10": 4.39, "RPBE": 3.75, "PBEsol": 4.64}, "in_r²SCAN+rVV10": {"each_atom's_nearest_in_the_slab_ang": ["Mo 2.80, Mo 2.80, Mo 3.11, Mo 3.13"], "heights_over_the_clean_slab's_highest_atom_but_H_ang": [2.27], "largest_move_of_a_slab_atom_but_H_ang": 0.08, "bader_charge_e": -0.28, "atoms'_Hirshfeld_moments_muB": [0.0], "moment_of_the_cell_muB": 0.0, "work_function_eV": 4.7}}, "free_atom's_unpaired_electrons": {"r²SCAN+rVV10": 3.0, "RPBE": 3.0, "PBEsol": 3.0}, "clean_slab_in_r²SCAN+rVV10": {"work_function_eV": 4.75}, "other_runs": "Those of the lone adatom, the clean slab and the other references are in this pair's record of two atoms, and each smaller cluster's in its own.", "notes_on_the_results": {"doubts": ["With 4 Bi, a heaped structure that was about 2.5 eV lower on the rough settings didn't keep that form as it was relaxed further. So the heaped one that is left lies high, and the energies that would rest on it are left out."]}, "run_times": ["search for a cluster's structures on the learned potential PET-MAD-S v1.6.0 (100 atoms): 412 s on 8 vCPUs (Intel Xeon).", "search for a cluster's structures on the learned potential PET-OMat-S v1.0.0 (100 atoms): 591 s on 8 vCPUs (AMD EPYC).", "r²SCAN+rVV10 points of a first look at a cluster (first steps chosen on PET-MAD-S v1.6.0, corrected to them), in the DFT code, 7 runs (100 atoms): 308 to 455 s each on 8 vCPUs (AMD EPYC 9755).", "r²SCAN+rVV10 points of a first look at a cluster (first steps chosen on PET-OMat-S v1.0.0, corrected to them), in the DFT code, 4 runs (100 atoms): 252 to 404 s each on 8 vCPUs (AMD EPYC 9755).", "r²SCAN+rVV10 points that relax a cluster (first steps chosen on PET-MAD-S v1.6.0, corrected to them), in the DFT code, 4 runs (100 atoms): 199 to 677 s each on 8 vCPUs (AMD EPYC 9755).", "r²SCAN+rVV10 points that relax a cluster (first steps chosen on PET-OMat-S v1.0.0, corrected to them), in the DFT code (100 atoms): 1,127 s on 8 vCPUs (AMD EPYC 9755).", "r²SCAN+rVV10 points that relax a cluster, with the search for lower states (first steps chosen on PET-OMat-S v1.0.0, corrected to them), in the DFT code (100 atoms): 1,058 s on 32 vCPUs (AMD EPYC 9755).", "r²SCAN+rVV10 points that relax a cluster, with the search for lower states (first steps chosen on PET-MAD-S v1.6.0, corrected to them), in the DFT code, 2 runs (100 atoms): 1,284 to 2,263 s each on 32 vCPUs (AMD EPYC 9755).", "RPBE points that relax a cluster, with the search for lower states (first steps chosen on PET-MAD-S v1.6.0, corrected to them), in the DFT code, 2 runs (100 atoms): 434 to 703 s each on 32 vCPUs (AMD EPYC 9755).", "PBEsol points that relax a cluster, with the search for lower states (first steps chosen on PET-MAD-S v1.6.0, corrected to them), in the DFT code, 2 runs (100 atoms): 403 to 502 s each on 32 vCPUs (AMD EPYC 9755).", "r²SCAN+rVV10 single points of a cluster lifted off its slab, with the search for lower states, in the DFT code, 2 runs (4 atoms): 95 to 237 s each on 8 vCPUs (AMD EPYC 9755)."]}